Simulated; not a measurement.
{"material": "Fd-3m HfMo₂(111) on Fm-3m Li₃Sb(111)", "family": "metals on semiconductors and insulators", "design": {"substrate": "Li3Sb", "film": "HfMo2", "fit": 1}, "method": "One abrupt interface between two stoichiometric slabs in vacuum, at 0 K, with the film strained to the substrate. Indices are on the axes of each space group's standard setting. Each crystal was relaxed beforehand in r²SCAN+rVV10 in VASP. The learned potential PET-MAD ranked its faces and endings, and with D3 chose the arrangement, and but for magnetic metals and some other magnets set the film's thinning and inner displacements and each slab's far face, which DFT holds as they are. r²SCAN+rVV10 in our DFT code (PAW, 480 eV, dipole correction) relaxed up to 6 Å on each side of the interface, and the same atoms of each slab alone, for up to three pairs of endings. The values are those of the pair with the highest work of separation less the cost of its two cuts, which is the potential's less what the bare slabs gain in DFT. Band edges are those of the unstrained bulk crystals in HSE06, plus any spin–orbit shift from r²SCAN in VASP, lined up by the atoms' potentials in each slab's middle, and followed to the interface along any field there.", "check_against_measurements": {"summary": "The barriers were compared with published measurements on 249 pairs, whatever face was measured and with a pair's two barriers related by its measured gap, and were 0.45 eV off for electrons and 0.53 for holes (root mean square), with the largest misses on wide gaps. Their differences between two substrates under one metal beat predicting none, though for electrons only narrowly without the gaps of over 5 eV, but those between two metals on one substrate didn't: they were 0.44 eV off against 0.38, though 70% of those measured at 0.2 eV or more had the right sign. The works were compared with those of 62 pairs, mostly from liquid drops on ceramics or glass and then raised by 28% (the median by which the solid metals' calculated surface energies exceed their liquids' measured surface tensions), and were 0.76 J/m² too high on average, most of all on nitrides, SiC and diamond, and their differences were worse than predicting none (1.04 against 0.54 J/m²). The dipole is unchecked. Where two metals' barriers were calculated to differ by 0.65 eV or more, the measured difference was typically a third of that, so a ranking of metals is the calculation's, and may not hold in real contacts. The 25 electron barriers that were calculated at 0.6 eV or less, with 1.5 eV or more for holes, were 0.5 eV too low on average. About a fifth of the library was added after this comparison: most of its magnets, ordered alloys and semimetals, every crystal of over 24 atoms, and those with Pr, Nd or a noble gas. Eleven electron barriers with those metals, seven of them Cr's, were then 0.77 eV off, or 0.43 without Cr on BN, which was 2.2 eV too low. Three more were stopped unfinished.", "properties": {"electron barrier": {"bar": "missed, with an error in a change of substrate of 0.63 eV, against a bar of 0.40 and 1.31 for predicting no change", "least_change_taken_as_resolved": "0.65 eV"}, "hole barrier": {"bar": "missed, with an error in a change of substrate of 0.80 eV, against a bar of 0.40 and 1.71 for predicting no change", "least_change_taken_as_resolved": "0.8 eV"}}, "failed": {"a barrier's change between two metals on one substrate": "an error of 0.44 eV, against a bar of 0.40 and 0.38 for predicting no change", "work of separation": "an error in a change of 1.04 J/m², against a bar of 0.45 and 0.54 for predicting no change"}}, "known_limit": "Against measurements of liquid metals on crystals with a gap, this method's works of separation did worse than predicting no change. They are those of ideal, clean faces, and can be many times the measured ones, above all on diamond, SiC and nitrides. Our DFT code often warns that a k-mesh, which is shifted off Γ, lacks the crystal's symmetry. For 107 bulk crystals with that warning, the HSE06 gaps were within 0.1 eV of VASP's. Its effect on the slabs is untested.", "warnings": ["Nothing tests how far the two crystals would react in time, or whether this interface could be grown. Other faces, endings or oxygen contents can give very different values."], "caution": "Some of these results are doubtful; see the notes after them.", "substrate": {"formula": "Li3Sb", "space_group": "Fm-3m", "lattice_lengths_A": [6.526, 6.526, 6.526], "face": "(111)", "cells_in_the_ending": 2, "outer_planes_before_relaxing": "Li, Li₂ at 0.9 Å, Sb₂ at 1.9 Å, Li₂ at 2.8 Å", "on_the_relaxed_bare_face": "each element's outermost atom lies at a depth of 0.0 Å for Li and 1.2 Å for Sb", "hse06_gap_eV": 1.03, "r2scan_rvv10_gap_without_spin_orbit_coupling_eV": 1.08, "spin_orbit_coupling_included": true, "bare_ionisation_energy_eV": 3.15, "bare_electron_affinity_eV": 2.12}, "film": {"formula": "HfMo2", "space_group": "Fd-3m", "lattice_lengths_A": [7.535, 7.535, 7.535], "face": "(111)", "cells_in_the_ending": 1, "outer_planes_before_relaxing": "Mo₃, Hf at 1.6 Å, Mo at 2.2 Å, Hf at 2.7 Å", "on_the_relaxed_bare_face": "each element's outermost atom lies at a depth of 0.0 Å for Mo and 1.5 Å for Hf", "note": "The lattice lengths are the unstrained crystal's, and the bare levels the strained film's.", "bare_work_function_eV": 4.74}, "fit": "3 cells of HfMo₂(111) on 4 of Li₃Sb(111), with [11-2] along [10-1], in 73.8 Å² and 150 atoms; the film is strained by +0.0% and +0.0% in the plane and −0.1% along its normal", "values": {"electron_barrier_eV": 0.47, "hole_barrier_eV": 0.56, "work_of_separation_J_per_m2": 1.89, "shortest_distance_across_A": 2.71, "interface_dipole_eV": 2.15}, "standard_errors": {}, "definitions": {"electron_barrier_eV": "The substrate's conduction edge less the Fermi level.", "hole_barrier_eV": "The Fermi level less the substrate's valence edge.", "work_of_separation_J_per_m2": "The energy to part the interface into two relaxed slabs, with the film still strained.", "shortest_distance_across_A": "The shortest distance between an atom of the substrate and one of the film.", "interface_dipole_eV": "How far joining raises the film's levels against the substrate's, from where a common vacuum level puts them."}, "search": ["the learned potential PET-MAD, with D3's dispersion, relaxed 30 placings of 3 pairs of endings, and has a work of separation of 2.03 J/m² for this one", "Li₃Sb(111) is made neutral by a partly filled outer plane, and ends, before relaxing and in 2 cells of its face, in Li, Li₂ at 0.9 Å, Sb₂ at 1.9 Å, Li₂ at 2.8 Å", "HfMo₂ ends, before relaxing and in one cell of its face, in Mo₃, Hf at 1.6 Å, Mo at 2.2 Å, Hf at 2.7 Å"], "other_endings": ["in the same DFT with HfMo₂ ending in Hf, Mo at 0.5 Å, Hf at 1.1 Å, Mo₃ at 2.7 Å, which ranks 0.18 J/m² behind: electron barrier −0.10 eV, hole barrier 1.13 eV, dipole +1.70 eV and work of separation 1.76 J/m², with a bare work function of 3.72 eV for HfMo₂ and Mo–Li nearest across (its joined cell's furthest atom, of Li, moved 2.14 Å; less sure, for charge in r²SCAN's own bands, a negative barrier and a rearranged joined cell)", "in the same DFT with HfMo₂ ending in Hf, Mo₃ at 1.6 Å, which ranks 0.30 J/m² behind: electron barrier 0.03 eV, hole barrier 0.99 eV, dipole +0.90 eV and work of separation 1.80 J/m², with a bare work function of 3.05 eV for HfMo₂ and Mo–Li nearest across (its joined cell's furthest atom, of Sb, moved 1.76 Å; less sure, for a rearranged joined cell)"], "bonding": "shortest distance across 2.71 Å (Mo–Li, the film's atom first); contacts within 1.17 times their covalent radii and 0.7 Å of both atoms' shortest: Mo–Li 38.0 per nm² at 2.71–3.21 Å, Mo–Sb 9.5 per nm² at 2.81–3.38 Å, Hf–Li 4.1 per nm² at 2.84–3.15 Å", "structure": {"cell_A": [[-9.229, 0.0, 0.0], [4.614, -7.992, 0.0], [0.0, 0.0, 48.0]], "symbols": "Li Li Li Sb Sb Li Li Li Li Li Li Sb Sb Li Li Li Li Li Li Sb Sb Li Li Li Li Li Li Sb Sb Li Li Li Li Li Li Sb Sb Li Li Li Li Li Li Sb Sb Li Li Li Li Li Li Sb Sb Li Li Li Li Li Li Sb Sb Li Li Li Li Li Li Sb Sb Li Li Li Li Li Li Sb Sb Li Li Li Li Li Li Sb Sb Li Li Li Li Li Li Sb Sb Li Li Li Hf Mo Hf Mo Mo Mo Hf Mo Hf Mo Mo Mo Hf Mo Hf Mo Mo Mo Hf Mo Hf Mo Mo Mo Hf Mo Hf Mo Mo Mo Hf Mo Hf Mo Mo Mo Hf Mo Hf Mo Mo Mo Hf Mo Hf Mo Mo Mo Hf Mo Hf Mo Mo Mo", "substrate_atoms": 96, "positions_from_the_learned_potential_A": [[2.29, -4.01, 6.73], [-4.47, -2.59, 7.15], [-0.17, -2.77, 7.26], [0.05, -5.3, 8.14], [-4.69, -5.37, 7.88], [-6.91, -3.99, 9.16], [-2.35, -4.03, 8.76], [-2.2, -6.62, 10.02], [-0.09, -2.72, 9.97], [0.02, -5.32, 10.93], [-4.63, -5.34, 10.83], [2.31, -4.0, 11.83], [-2.31, -4.0, 11.83], [-2.31, -6.66, 12.77], [-0.0, -2.66, 12.77], [-2.31, -1.33, 13.72], [-4.61, -5.33, 13.72], [2.31, -4.0, 14.66], [-2.31, -4.0, 14.66], [-2.31, -6.66, 15.6], [-0.0, -2.66, 15.6], [-2.31, -1.33, 16.54], [-4.61, -5.33, 16.54], [-6.92, -4.0, 17.48], [-2.31, -4.0, 17.48], [-2.31, -6.66, 18.43], [-0.0, -2.66, 18.43], [-2.31, -1.33, 19.37], [-4.61, -5.33, 19.37], [-6.92, -4.0, 20.31], [-2.31, -4.0, 20.31], [-4.61, -2.66, 21.25], [-0.0, -2.66, 21.25], [-2.31, -1.33, 22.19], [-4.61, -5.33, 22.19], [-6.91, -3.98, 23.09], [-2.32, -4.02, 23.1], [-4.56, -2.71, 24.18], [-0.04, -2.69, 23.79], [-1.66, -0.99, 25.05], [-4.54, -6.22, 25.56], [-6.74, -4.19, 25.86], [-2.38, -3.97, 25.96], [-4.52, -2.87, 27.54], [0.01, -2.76, 26.41], [-2.28, -1.38, 27.6], [-5.49, -5.56, 28.59], [-0.92, -3.16, 28.86], [-0.01, -0.01, 6.73], [-2.16, -6.58, 7.15], [2.13, -6.77, 7.26], [-2.26, -1.31, 8.14], [-7.0, -1.38, 7.88], [-4.6, -7.99, 9.16], [-4.65, -0.03, 8.76], [-4.51, -2.62, 10.02], [2.21, -6.72, 9.97], [-2.28, -1.32, 10.93], [-6.93, -1.35, 10.83], [4.61, -7.99, 11.83], [-4.61, 0.0, 11.83], [-4.61, -2.66, 12.77], [2.31, -6.66, 12.77], [0.0, -5.33, 13.72], [-6.92, -1.33, 13.72], [4.61, -7.99, 14.66], [-4.61, 0.0, 14.66], [-4.61, -2.66, 15.6], [2.31, -6.66, 15.6], [0.0, -5.33, 16.54], [-6.92, -1.33, 16.54], [4.61, -7.99, 17.48], [-4.61, 0.0, 17.48], [-4.61, -2.66, 18.43], [2.31, -6.66, 18.43], [0.0, -5.33, 19.37], [-6.92, -1.33, 19.37], [4.61, -7.99, 20.31], [-4.61, 0.0, 20.31], [-2.31, -6.66, 21.25], [2.31, -6.66, 21.25], [0.0, -5.33, 22.19], [-6.92, -1.33, 22.19], [-4.58, -7.95, 23.12], [-4.65, -0.01, 23.22], [-2.27, -6.62, 24.0], [2.3, -6.62, 24.0], [0.08, -5.16, 24.8], [-7.31, -1.37, 24.93], [-8.95, -0.34, 27.64], [-4.63, -0.08, 26.04], [-2.38, -6.26, 27.62], [2.28, -6.85, 26.85], [0.28, -5.25, 27.63], [-7.21, -2.71, 27.98], [-5.67, -0.49, 28.74], [-5.62, -0.43, 41.27], [-8.7, -0.44, 40.86], [-2.54, -5.76, 40.34], [-4.85, -1.77, 38.74], [-7.16, -0.43, 38.74], [-0.24, -7.1, 38.74], [-2.55, -5.76, 37.11], [-5.63, -0.44, 36.59], [-8.7, -0.44, 36.05], [-1.77, -7.1, 34.41], [-4.09, -5.76, 34.41], [-6.39, -1.76, 34.41], [-8.73, -0.42, 32.86], [-2.54, -5.77, 32.24], [-5.59, -0.4, 31.71], [-3.28, -4.5, 29.96], [-0.92, -5.84, 30.08], [-3.36, -7.2, 30.08], [-1.01, -3.1, 41.27], [-4.08, -3.1, 40.86], [-2.54, -0.43, 40.34], [-0.24, -4.43, 38.74], [-2.55, -3.1, 38.74], [-0.24, -1.77, 38.74], [-2.55, -0.43, 37.11], [-1.02, -3.1, 36.59], [-4.09, -3.1, 36.05], [-1.79, -1.78, 34.44], [-4.08, -0.44, 34.4], [-1.79, -4.44, 34.41], [-4.09, -3.1, 32.8], [-2.56, -0.42, 32.26], [-1.07, -3.11, 31.74], [1.32, -6.97, 29.83], [-1.14, -0.4, 30.15], [-3.4, -1.83, 30.11], [-5.62, -5.76, 41.27], [0.53, -5.77, 40.86], [-7.16, -3.1, 40.34], [-4.85, -7.1, 38.74], [2.07, -5.76, 38.74], [-4.86, -4.43, 38.74], [-7.17, -3.1, 37.11], [-5.63, -5.76, 36.59], [0.52, -5.76, 36.05], [-6.39, -4.43, 34.41], [0.51, -3.11, 34.43], [2.83, -7.09, 34.41], [0.54, -5.78, 32.81], [-7.17, -3.08, 32.32], [-5.6, -5.76, 31.69], [-8.02, -1.64, 30.35], [-5.53, -3.1, 30.14], [1.34, -4.44, 30.28]], "relaxed_positions_A": [[2.29, -4.01, 6.73], [-4.47, -2.59, 7.15], [-0.17, -2.77, 7.26], [0.05, -5.3, 8.14], [-4.69, -5.37, 7.88], [-6.91, -3.99, 9.16], [-2.35, -4.03, 8.76], [-2.2, -6.62, 10.02], [-0.09, -2.72, 9.97], [0.02, -5.32, 10.93], [-4.63, -5.34, 10.83], [2.31, -4.0, 11.83], [-2.31, -4.0, 11.83], [-2.31, -6.66, 12.77], [0.0, -2.66, 12.77], [-2.31, -1.33, 13.72], [-4.61, -5.33, 13.72], [2.31, -4.0, 14.66], [-2.31, -4.0, 14.66], [-2.31, -6.66, 15.6], [0.0, -2.66, 15.6], [-2.31, -1.33, 16.54], [-4.61, -5.33, 16.54], [-6.92, -4.0, 17.48], [-2.31, -4.0, 17.48], [-2.31, -6.66, 18.43], [0.0, -2.66, 18.43], [-2.31, -1.33, 19.37], [-4.61, -5.33, 19.37], [-6.92, -4.0, 20.31], [-2.31, -4.0, 20.31], [-4.61, -2.66, 21.25], [0.0, -2.66, 21.25], [-2.31, -1.33, 22.19], [-4.61, -5.33, 22.19], [-6.91, -3.99, 23.09], [-2.32, -4.02, 23.12], [-4.58, -2.72, 24.22], [-0.04, -2.69, 23.79], [-1.68, -1.0, 25.09], [-4.56, -6.17, 25.61], [-6.77, -4.18, 25.88], [-2.42, -3.94, 26.05], [-4.6, -2.81, 27.46], [-0.02, -2.75, 26.43], [-2.32, -1.39, 27.68], [-5.41, -5.54, 28.58], [-0.92, -3.17, 28.91], [-0.01, -0.01, 6.73], [-2.16, -6.58, 7.15], [2.13, -6.77, 7.26], [-2.26, -1.31, 8.14], [-7.0, -1.38, 7.88], [-4.6, -7.99, 9.16], [-4.65, -0.03, 8.76], [-4.51, -2.62, 10.02], [2.21, -6.72, 9.97], [-2.28, -1.32, 10.93], [-6.93, -1.35, 10.83], [4.61, -7.99, 11.83], [-4.61, 0.0, 11.83], [-4.61, -2.66, 12.77], [2.31, -6.66, 12.77], [0.0, -5.33, 13.72], [-6.92, -1.33, 13.72], [4.61, -7.99, 14.66], [-4.61, 0.0, 14.66], [-4.61, -2.66, 15.6], [2.31, -6.66, 15.6], [0.0, -5.33, 16.54], [-6.92, -1.33, 16.54], [4.61, -7.99, 17.48], [-4.61, 0.0, 17.48], [-4.61, -2.66, 18.43], [2.31, -6.66, 18.43], [0.0, -5.33, 19.37], [-6.92, -1.33, 19.37], [4.61, -7.99, 20.31], [-4.61, 0.0, 20.31], [-2.31, -6.66, 21.25], [2.31, -6.66, 21.25], [0.0, -5.33, 22.19], [-6.92, -1.33, 22.19], [-4.58, -7.94, 23.13], [-4.64, -0.01, 23.22], [-2.29, -6.63, 23.99], [2.28, -6.61, 24.02], [0.05, -5.17, 24.85], [-7.3, -1.38, 25.01], [-8.98, -0.31, 27.67], [-4.63, -0.12, 26.08], [-2.39, -6.25, 27.69], [2.25, -6.85, 26.92], [0.25, -5.23, 27.66], [-7.2, -2.71, 27.97], [-5.66, -0.52, 28.74], [-5.61, -0.42, 41.35], [-8.69, -0.43, 40.94], [-2.53, -5.75, 40.42], [-4.85, -1.76, 38.81], [-7.15, -0.43, 38.82], [-0.23, -7.09, 38.82], [-2.54, -5.75, 37.19], [-5.62, -0.43, 36.67], [-8.7, -0.43, 36.12], [-1.77, -7.08, 34.48], [-4.08, -5.76, 34.47], [-6.39, -1.75, 34.49], [-8.72, -0.42, 32.89], [-2.53, -5.77, 32.25], [-5.61, -0.43, 31.72], [-3.27, -4.48, 30.08], [-0.86, -5.9, 30.13], [-3.32, -7.25, 30.15], [-1.0, -3.09, 41.35], [-4.07, -3.09, 40.94], [-2.53, -0.42, 40.42], [-0.23, -4.42, 38.81], [-2.54, -3.09, 38.82], [-0.23, -1.76, 38.82], [-2.54, -0.42, 37.19], [-1.01, -3.09, 36.67], [-4.08, -3.09, 36.12], [-1.79, -1.77, 34.49], [-4.08, -0.43, 34.47], [-1.77, -4.43, 34.47], [-4.08, -3.11, 32.84], [-2.57, -0.43, 32.3], [-1.05, -3.13, 31.74], [1.33, -6.98, 29.9], [-1.1, -0.39, 30.25], [-3.39, -1.87, 30.21], [-5.61, -5.75, 41.35], [0.54, -5.76, 40.94], [-7.15, -3.09, 40.42], [-4.85, -7.09, 38.81], [2.08, -5.75, 38.82], [-4.85, -4.42, 38.82], [-7.16, -3.09, 37.19], [-5.62, -5.76, 36.67], [0.53, -5.76, 36.12], [-6.38, -4.43, 34.49], [0.52, -3.1, 34.5], [2.84, -7.08, 34.48], [0.54, -5.77, 32.85], [-7.16, -3.08, 32.38], [-5.59, -5.76, 31.71], [-8.02, -1.68, 30.34], [-5.57, -3.13, 30.16], [1.38, -4.43, 30.34]], "largest_force_eV_per_A": 0.057}, "notes_on_the_results": {"warnings": ["Li₃Sb's bare levels, and so the dipole, are those of its partly filled plane, and may be far from a real surface's. So may the line-up, where the crystals hardly bond.", "The joined cell has rearranged, moving an atom of Li in Li₃Sb by 1.8 Å, and another search could end elsewhere."]}, "run_times": ["structure search with the learned potential PET-MAD and D3 (150 atoms): 429 s on 16 vCPUs (AMD EPYC).", "r²SCAN+rVV10 potentials and edges of a bulk crystal in our DFT code (4 atoms): 6 s on 16 vCPUs (AMD EPYC).", "HSE06 band edges of a bulk crystal in our DFT code (4 atoms): 6 s on 16 vCPUs (AMD EPYC).", "r²SCAN+rVV10 relaxation of a slab in our DFT code, 7 runs (54 to 150 atoms): 92 to 1,174 s each on 16 vCPUs (Intel Xeon).", "r²SCAN+rVV10 single point of a slab in our DFT code, 7 runs (54 to 150 atoms): 86 to 552 s each on 16 vCPUs (AMD EPYC, Intel Xeon)."]}